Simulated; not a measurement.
{"formula": "NaInPo2", "space_group": "I4/mcm", "property": "band gap", "method": {"name": "HSE06, without phonons or spin–orbit coupling, but for the values that name the coupling", "program": "dft", "known_error": "We have no test against measurement on compounds of Po or At, and in our tests on 56 of Tl, Pb or Bi, HSE06 without spin–orbit coupling missed the measured gap by 0.5 eV on average, and was usually too wide."}, "notes": ["HSE06's band edges were sought on its k-mesh, at points where the ground state's bands lie at or near their edges, and where its own levels pointed to a narrower gap. So a place that symmetry doesn't fix is usually taken from those bands, and is only rough.", "The change that spin–orbit coupling makes to the gap is from HSE06 made self-consistent with it.", "The gap with the coupling is the one to compare with measurement.", "In our tests on 16 gaps under 4 eV, HSE06 with the coupling was 0.2 eV narrower than measured on average, and it can be 1 eV narrower in an ionic crystal.", "Coordinates of k are in the reciprocal axes of the conventional cell.", "The remaining notes are on the crystal's structure and ground state.", "Nearly all the compounds of Po from which the hull is built are copies of like elements' compounds, so a missing competing phase is likelier than usual.", "The ground state's two gaps alone don't show whether spin–orbit coupling has inverted the bands."], "caution": "Some of these results are doubtful; see the notes after them.", "values": {"band_gap_eV": 0.78, "gap_type": "indirect", "valence_top_at": "near k = (0.18, 0.18, 0)", "conduction_bottom_at": "zone-boundary point k = (1, 0, 0)", "least_direct_gap_eV": 0.97, "least_direct_gap_at": "zone-boundary point k = (1, 0, 0)", "band_gap_with_spin_orbit_eV": 0.29, "least_direct_gap_with_spin_orbit_eV": 0.38}, "structure": {"cell": {"a": 8.48, "c": 7.331}, "sites": [["Na", "4a", 0, 0, 0.25], ["In", "4b", 0, 0.5, 0.25], ["Po", "8h", 0.1893, 0.6893, 0]], "relaxed_in": "r²SCAN+rVV10", "starting_structure": "a guess, made by putting other elements into another crystal's structure, with its cell estimated from like compounds, by learned potentials and a fit to DFT's volumes"}, "ground_state": {"method": "r²SCAN+rVV10", "program": "dft", "energy_above_hull_meV_per_atom": 0, "band_gap_eV": 0.48, "band_gap_with_spin_orbit_eV": 0.12, "magnetic_order": "none"}, "notes_on_the_results": {"notes": ["In so narrow a gap the coupling may have inverted the bands, which this calculation doesn't check."]}, "run_times": {"this_property": ["HSE06 single point with band energies, 2 runs (8 atoms): 41 s (45 k-points, bands at 6 k-points) and 66 s (4×4×4 k-mesh, bands at 4 k-points) on 16 vCPUs (Intel Xeon).", "HSE06+SOC single point with band energies, 3 runs (8 atoms, 45 k-points): from 31 min to 1.9 h (both of those: bands at 3 k-points) on 32 vCPUs, summing to 3.1 h.", "Together these used 99 vCPU-hours."]}}